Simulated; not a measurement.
{"subject": "A substitution in water: the Si–O bond of Si(OH)₃–OH, attacked in water by water, with 2 further water molecules", "context": "The molecule can be a dissolved product of etching. The etchant is met in rinses and every aqueous bath. Clusters and etchants are crossed systematically, so this needn't be a workable etch, and one step's rate isn't a film's etch rate.", "cluster_smiles": "O[Si:1](O)(O)[OH:2]", "etchant_smiles": "[OH2:3]", "numbered_atoms": "1 is the centre, 2 leaves it, and 3 or an atom like it attacks. Protons on N, O, S and halogens are free to move, so the names are of the starting forms.", "total_charge": 0, "method": {"search": "A learned potential (OrbMol-v2), with a correction for the solvent that we fitted to DFT, searched at random for the complexes, intermediates and saddles, with protons passing directly or by way of the other molecules. It kept only paths on which the named etchant breaks the named bond, though a water may bind the centre too, and which leave the cluster's other bonds whole. So an attack by another of the molecules, on another bond or on a capping group may be faster. Most of that search ran on a quicker network that we taught to copy the potential, which then refined the lowest. All structures are closed shells, so no path by way of radicals, or of the solid's own electrons and holes, was searched.", "structures_and_vibrations": "B3LYP-D4 in PySCF, in a C-PCM continuum of water with SMD's radii (but at least 2 Å for metals), then converged the lowest candidates, followed each saddle downhill to both its ends by relaxations in short steps, and gave the vibrations, by differences of its forces. Its basis is def2-SVP on H to F, and def2-TZVP on heavier atoms without the main groups' f functions, with diffuse functions on N, chalcogens and halogens. Every structure, vibration and energy here is from DFT or beyond. ", "energies": "Final energies are single points by PySCF, in the def2-TZVPD basis with density fitting, in SMD's continuum of water at 25 °C, with SMD18's radii for Br and I and at least 2 Å for each metal. Elements past Kr have def2's scalar-relativistic core potentials, and there is no other relativity, no spin–orbit coupling and no counterpoise correction. The second continuum is C-PCM, with 1.2 times the van der Waals radii (1.32 Å for H, and at least 2.4 Å for metals) and no surface tensions. The values in a vacuum are on the same structures. There most ions with two or more negative charges don't bind their last electrons, which only the basis holds in. CCSD(T) is a composite estimate of its basis limit in a vacuum, with ωB97M-V's solvation energy added: Hartree–Fock in quadruple zeta, MP2's correlation extrapolated from triple and quadruple zeta (both by PySCF), and Psi4's DLPNO-CCSD(T) less its local MP2 in triple zeta, with its normal cut-offs, but for a tight one on pairs and looser ones on triples. The bases are jun-cc-pV(n+d)Z for H, B to F and Al to Cl, cc-pwCVnZ for the d block, and aug-cc-pwCVnZ less its highest diffuse shell for the heavier p block, with core potentials from Cu on. The d block's outer cores and the heavier p block's d shells are correlated, and other cores are frozen. On 14 small reactions of ours, the local approximation was 0.014 eV (0.6% of their mean size) from canonical CCSD(T) on average, and at most 0.04 eV (3%), and bound every complex a little too weakly.", "charges_and_bond_orders": "Charges, Wiberg's bond orders (both in intrinsic atomic orbitals) and frontier levels are ωB97M-V's in SMD. Atoms are numbered by their lines in that point's own structure, and angles are in degrees.", "free_energies": "A free energy adds to each method's energy the zero-point and thermal terms of a rigid rotor and harmonic oscillator, with Grimme's free-rotor entropy for soft modes, at 1 mol/L. Each state is the lowest arrangement that was found for it, with no symmetry number or entropy of conformers, so values are for one bond. Changes of conformer and of hydrogen bonds, the moves of protons away from an intermediate's centre or within the reactants' and products' complexes, and a metal's uptake of water are all taken to be fast.", "barriers_and_rates": "The barrier is the largest rise in free energy along the path, from the separate reactants, their complex, or any intermediate that is reached before that rise's top. B3LYP-D4, with estimated thermal terms, judges which minima off the path are so reached. But where such a minimum seemed deep enough to raise the barrier, and its way in lay within about 30 kJ/mol of that top, ωB97M-V at 25 °C settles it for all methods. Every method's barrier is along the path that is lowest by ωB97M-V, which needn't be its own lowest. Rates are Eyring's, with no tunnelling or recrossing. The continuum is that of pure water at 25 °C at every temperature, which is a rough stand-in for a hot or concentrated bath, and its own entropy is counted in the energy. Bringing molecules together costs a gas's entropy here, so a barrier from the separate reactants probably grows too fast with temperature, by roughly 15 kJ/mol in 100 K, and these rates give no reliable activation energy."}, "known_errors": "These calculations missed their check against measurements, in every method. On 31 measured rates of molecules in water, ωB97M-V's barriers are 13 kJ/mol (17%) off on average, which is over a hundredfold in rate. It orders 49 of 53 clearly different pairs of molecules' rates rightly, but its differences are about as far off as the measured ones are large. Against 19 etch rates of Si, Ge and their compounds, each taken as one site's barrier, it's 27 kJ/mol (30%) off, and orders only 16 of 21 clear pairs rightly, so it doesn't predict selectivities. Its 22 activation energies are 30 kJ/mol (51%) too low on average. No molecule tested an oxidation, fluoride's attack on Si, or any bond of Si or Ge but Si–O, and nothing tested HfO₂, ZrO₂, a low-k film or any III–V compound but AlN. For Si–O bonds, ωB97M-V's barriers are 13 kJ/mol (19%) too high on average for four methylsiloxanes with H₃O⁺ and OH⁻, but 30 (30%) too low against six etch rates of silica. In our own tests, three new searches in place of the one, with an earlier and less thorough way of following them up, moved 102 barriers by 4 kJ/mol (6%) on average, 13 of them by over 10, and by at most 26. Converging and vibrating the structures again in a triple-zeta basis on every atom moved 21 smaller cases' barriers by 1.2 kJ/mol (1.4%) on average, and by at most 4. The forces leave out the grid's response. Adding it, on a finer grid, moved 34 structures' free energies by 0.3 kJ/mol on average (0.4% of a typical barrier), and by at most 3.", "separate_reactants": {"about": "The zero of every level is the cluster alone at 1 mol/L, and the etchant together with its waters at 18.4 mol/L, which is pure water's 55.3 shared among such clusters, each in the continuum.", "cluster": {"centre": "Si2", "centre's_charge": 1.97, "centre's_neighbours": [{"atoms": "Si2–O5", "group": "OH, which leaves", "length_ang": 1.635, "bond_order": 0.75, "charge": -0.92, "hydrogen_bonds_accepted": 0}, {"atoms": "Si2–O1", "group": "OH", "length_ang": 1.635, "bond_order": 0.75, "charge": -0.92, "hydrogen_bonds_accepted": 0, "angle_from_the_leaving_atom": 114}, {"atoms": "Si2–O3", "group": "OH", "length_ang": 1.635, "bond_order": 0.75, "charge": -0.92, "hydrogen_bonds_accepted": 0, "angle_from_the_leaving_atom": 101}, {"atoms": "Si2–O4", "group": "OH", "length_ang": 1.635, "bond_order": 0.75, "charge": -0.92, "hydrogen_bonds_accepted": 0, "angle_from_the_leaving_atom": 114}], "highest_filled_eV": -11.397, "lowest_empty_eV": 0.559}, "etchant_with_its_waters": {"molecules": "3 H₂O", "highest_filled_eV": -11.383}}, "mechanism": "associative: the centre takes a new group, and the bond breaks afterwards", "lowest_path_found": [{"point": "the reactants' complex", "molecules": "SiH₄O₄ + 3 H₂O", "free_energy_at_25_C_kJ_per_mol": {"ωB97M-V": 14.3, "PBE0-D3(BJ)": 9.1, "r²SCAN-D4": 7.4, "LC-ωPBE-D3(BJ)": 17.5, "CCSD(T)": 17.0, "ωB97M-V in C-PCM": 10.8}, "energy_without_thermal_terms_by_ωB97M-V_kJ_per_mol": -44.0, "centre": "Si2", "centre's_charge": 1.95, "centre's_neighbours": [{"atoms": "Si2–O5", "group": "OH, which leaves", "length_ang": 1.651, "bond_order": 0.7, "charge": -0.9, "hydrogen_bonds_accepted": 1}, {"atoms": "Si2–O1", "group": "OH", "length_ang": 1.634, "bond_order": 0.75, "charge": -0.92, "hydrogen_bonds_accepted": 0, "angle_from_the_leaving_atom": 107}, {"atoms": "Si2–O3", "group": "OH", "length_ang": 1.629, "bond_order": 0.77, "charge": -0.95, "hydrogen_bonds_accepted": 0, "angle_from_the_leaving_atom": 112}, {"atoms": "Si2–O4", "group": "OH", "length_ang": 1.629, "bond_order": 0.76, "charge": -0.94, "hydrogen_bonds_accepted": 0, "angle_from_the_leaving_atom": 106}]}, {"point": "saddle 1", "what": "Between the two ends of its descents, Si2–O7 forms, H17 moves from O8 to O6 and H18 moves from O7 to O8.", "unstable_mode_per_cm": "436i", "that_mode_mostly_changes": ["O8–H17", "O6–H17"], "free_energy_at_25_C_kJ_per_mol": {"ωB97M-V": 95.8, "PBE0-D3(BJ)": 87.5, "r²SCAN-D4": 77.8, "LC-ωPBE-D3(BJ)": 93.7, "CCSD(T)": 106.1, "ωB97M-V in C-PCM": 103.4}, "energy_without_thermal_terms_by_ωB97M-V_kJ_per_mol": 34.7, "note": "By ωB97M-V, with the thermal terms, it lies under a neighbouring minimum, and so is no barrier from that side.", "centre": "Si2", "centre's_charge": 1.87, "centre's_neighbours": [{"atoms": "Si2–O5", "group": "OH, which leaves", "length_ang": 1.723, "bond_order": 0.6, "charge": -0.86, "hydrogen_bonds_accepted": 1}, {"atoms": "Si2–O1", "group": "OH", "length_ang": 1.689, "bond_order": 0.68, "charge": -0.93, "hydrogen_bonds_accepted": 0, "angle_from_the_leaving_atom": 117}, {"atoms": "Si2–O3", "group": "OH", "length_ang": 1.689, "bond_order": 0.68, "charge": -0.93, "hydrogen_bonds_accepted": 0, "angle_from_the_leaving_atom": 117}, {"atoms": "Si2–O4", "group": "OH", "length_ang": 1.754, "bond_order": 0.59, "charge": -0.97, "hydrogen_bonds_accepted": 0, "angle_from_the_leaving_atom": 92}, {"atoms": "Si2–O7", "group": "OH", "length_ang": 1.79, "bond_order": 0.52, "charge": -0.88, "hydrogen_bonds_accepted": 1, "angle_from_the_leaving_atom": 90}], "other_changing_bonds": [{"atoms": "O6–H17", "length_ang": 1.156, "bond_order": 0.47}, {"atoms": "O7–H18", "length_ang": 1.523, "bond_order": 0.2}, {"atoms": "O8–H17", "length_ang": 1.269, "bond_order": 0.37}, {"atoms": "O8–H18", "length_ang": 1.032, "bond_order": 0.65}]}, {"point": "intermediate 1", "what": "an adduct", "molecules": "SiH₅O₅⁻ + H₃O⁺ + H₂O", "free_energy_at_25_C_kJ_per_mol": {"ωB97M-V": 97.9, "PBE0-D3(BJ)": 91.2, "r²SCAN-D4": 82.4, "LC-ωPBE-D3(BJ)": 96.7, "CCSD(T)": 107.2, "ωB97M-V in C-PCM": 105.4}, "energy_without_thermal_terms_by_ωB97M-V_kJ_per_mol": 33.0, "centre": "Si2", "centre's_charge": 1.88, "centre's_neighbours": [{"atoms": "Si2–O5", "group": "OH, which leaves", "length_ang": 1.736, "bond_order": 0.58, "charge": -0.83, "hydrogen_bonds_accepted": 1}, {"atoms": "Si2–O1", "group": "OH", "length_ang": 1.689, "bond_order": 0.68, "charge": -0.93, "hydrogen_bonds_accepted": 0, "angle_from_the_leaving_atom": 117}, {"atoms": "Si2–O3", "group": "OH", "length_ang": 1.689, "bond_order": 0.68, "charge": -0.93, "hydrogen_bonds_accepted": 0, "angle_from_the_leaving_atom": 116}, {"atoms": "Si2–O4", "group": "OH", "length_ang": 1.753, "bond_order": 0.59, "charge": -0.97, "hydrogen_bonds_accepted": 0, "angle_from_the_leaving_atom": 91}, {"atoms": "Si2–O7", "group": "OH", "length_ang": 1.774, "bond_order": 0.54, "charge": -0.9, "hydrogen_bonds_accepted": 1, "angle_from_the_leaving_atom": 90}]}, {"point": "saddle 2", "what": "Between the two ends of its descents, Si2–O5 breaks, H13 moves from O6 to O5 and H17 moves from O8 to O6.", "unstable_mode_per_cm": "461i", "that_mode_mostly_changes": ["O6–H17", "O8–H17"], "free_energy_at_25_C_kJ_per_mol": {"ωB97M-V": 96.4, "PBE0-D3(BJ)": 88.1, "r²SCAN-D4": 78.4, "LC-ωPBE-D3(BJ)": 94.2, "CCSD(T)": 106.7, "ωB97M-V in C-PCM": 103.9}, "energy_without_thermal_terms_by_ωB97M-V_kJ_per_mol": 35.3, "note": "By ωB97M-V, with the thermal terms, it lies under a neighbouring minimum, and so is no barrier from that side.", "centre": "Si2", "centre's_charge": 1.87, "centre's_neighbours": [{"atoms": "Si2–O5", "group": "OH, which leaves", "length_ang": 1.789, "bond_order": 0.52, "charge": -0.88, "hydrogen_bonds_accepted": 1}, {"atoms": "Si2–O1", "group": "OH", "length_ang": 1.754, "bond_order": 0.59, "charge": -0.97, "hydrogen_bonds_accepted": 0, "angle_from_the_leaving_atom": 178}, {"atoms": "Si2–O3", "group": "OH", "length_ang": 1.689, "bond_order": 0.68, "charge": -0.93, "hydrogen_bonds_accepted": 0, "angle_from_the_leaving_atom": 88}, {"atoms": "Si2–O4", "group": "OH", "length_ang": 1.689, "bond_order": 0.68, "charge": -0.93, "hydrogen_bonds_accepted": 0, "angle_from_the_leaving_atom": 89}, {"atoms": "Si2–O7", "group": "OH", "length_ang": 1.724, "bond_order": 0.6, "charge": -0.86, "hydrogen_bonds_accepted": 1, "angle_from_the_leaving_atom": 90}], "other_changing_bonds": [{"atoms": "O5–H13", "length_ang": 1.525, "bond_order": 0.2}, {"atoms": "O6–H13", "length_ang": 1.032, "bond_order": 0.65}, {"atoms": "O6–H17", "length_ang": 1.275, "bond_order": 0.36}, {"atoms": "O8–H17", "length_ang": 1.153, "bond_order": 0.48}]}, {"point": "the products' complex", "molecules": "SiH₄O₄ + 3 H₂O", "free_energy_at_25_C_kJ_per_mol": {"ωB97M-V": 11.8, "PBE0-D3(BJ)": 7.5, "r²SCAN-D4": 6.0, "LC-ωPBE-D3(BJ)": 15.4, "CCSD(T)": 13.2, "ωB97M-V in C-PCM": 10.8}, "energy_without_thermal_terms_by_ωB97M-V_kJ_per_mol": -44.2, "centre": "Si2", "centre's_charge": 1.94, "centre's_neighbours": [{"atoms": "Si2–O5", "group": "OH₂, which leaves", "length_ang": 3.584, "bond_order": 0, "charge": -0.75, "hydrogen_bonds_accepted": 2}, {"atoms": "Si2–O1", "group": "OH", "length_ang": 1.636, "bond_order": 0.74, "charge": -0.92, "hydrogen_bonds_accepted": 0}, {"atoms": "Si2–O3", "group": "OH", "length_ang": 1.64, "bond_order": 0.75, "charge": -0.95, "hydrogen_bonds_accepted": 0}, {"atoms": "Si2–O4", "group": "OH", "length_ang": 1.638, "bond_order": 0.75, "charge": -0.94, "hydrogen_bonds_accepted": 0}, {"atoms": "Si2–O8", "group": "OH", "length_ang": 1.633, "bond_order": 0.76, "charge": -0.95, "hydrogen_bonds_accepted": 0}]}], "barrier": {"at_25_C_kJ_per_mol": {"ωB97M-V": 97.9, "PBE0-D3(BJ)": 91.2, "r²SCAN-D4": 82.4, "LC-ωPBE-D3(BJ)": 96.7, "CCSD(T)": 107.2, "ωB97M-V in C-PCM": 105.4}, "range_over_the_methods_kJ_per_mol": 24.8, "that_range_as_percent_of_ωB97M-V's_barrier": 25, "by_ωB97M-V_it_runs": "from the separate reactants to intermediate 1", "its_parts_by_ωB97M-V_kJ_per_mol": {"energy_in_a_vacuum": 30.9, "the_continuum": 2.1, "zero_point_energy": 14.9, "thermal_enthalpy": -8.2, "minus_T_times_entropy": 58.2}, "the_same_rise_by_the_structures'_B3LYP-D4_kJ_per_mol": 99.7}, "rates": [{"celsius": 25, "barrier_by_ωB97M-V_kJ_per_mol": 97.9, "log10_of_the_rate_per_second_in_pure_water": {"ωB97M-V": -4.4, "PBE0-D3(BJ)": -3.2, "r²SCAN-D4": -1.6, "LC-ωPBE-D3(BJ)": -4.2, "CCSD(T)": -6.0, "ωB97M-V in C-PCM": -5.7}}, {"celsius": 80, "barrier_by_ωB97M-V_kJ_per_mol": 108.7, "log10_of_the_rate_per_second_in_pure_water": {"ωB97M-V": -3.2, "PBE0-D3(BJ)": -2.2, "r²SCAN-D4": -0.9, "LC-ωPBE-D3(BJ)": -3.0, "CCSD(T)": -4.6, "ωB97M-V in C-PCM": -4.3}}, {"celsius": 160, "barrier_by_ωB97M-V_kJ_per_mol": 124.4, "log10_of_the_rate_per_second_in_pure_water": {"ωB97M-V": -2.0, "PBE0-D3(BJ)": -1.2, "r²SCAN-D4": -0.2, "LC-ωPBE-D3(BJ)": -1.9, "CCSD(T)": -3.3, "ωB97M-V in C-PCM": -2.9}}], "other_saddles_or_held_points": {"about": "These are the structures' own B3LYP-D4 energies, with no thermal terms, above the reactants' complex. None is on the paths above.", "list": [{"between": ["the products' complex", "an adduct"], "is_a_saddle": true, "energy_kJ_per_mol": 59.5, "changing_bonds_ang": ["Si–O 2.30"]}, {"between": ["the reactants' complex", "an adduct"], "is_a_saddle": true, "energy_kJ_per_mol": 69.0, "changing_bonds_ang": ["Si–O 2.32"]}, {"between": ["the reactants' complex", "the products' complex"], "is_a_saddle": true, "energy_kJ_per_mol": 104.9, "changing_bonds_ang": ["O–H 1.22", "O–H 1.20", "O–H 1.62"]}]}, "starts_in_the_search": 11104, "series": ["Si–OH, with OH or OSiH₃ on the centre, in which what changes is the number of OSiH₃ groups on the centre", "Si–OH, with OH or F on the centre, in which what changes is the number of F groups on the centre", "Si(OH)₃ bound to a precursor's leftover group, in which what changes is the group that leaves", "Si–OH, with OH or CH₃ on the centre, in which what changes is the number of CH₃ groups on the centre", "Si(OH)₃–OH with each etchant"], "structures_ang": {"the separate cluster": ["O -0.570 -1.533 0.011", "Si 0.000 -0.001 0.001", "O -1.111 1.107 -0.460", "O 1.263 -0.134 -1.029", "O 0.416 0.558 1.480", "H -1.345 -1.737 0.555", "H -1.536 1.007 -1.324", "H 1.793 0.654 -1.218", "H 1.091 0.079 1.984"], "the reactants' complex": ["O 2.428 -2.219 0.281", "Si 1.259 -1.112 0.000", "O 1.342 -0.648 -1.560", "O 1.409 0.129 1.044", "O -0.181 -1.839 0.350", "O -2.312 -0.185 1.116", "O -0.103 1.575 -2.057", "O -0.630 1.888 0.632", "H 3.333 -2.035 -0.011", "H 0.813 0.155 -1.821", "H 0.748 0.863 0.975", "H -0.490 -2.554 -0.228", "H -1.618 -0.849 0.908", "H -2.542 -0.342 2.044", "H -0.383 1.806 -1.139", "H -0.927 1.397 -2.535", "H -1.355 1.259 0.883", "H -0.793 2.710 1.119"], "saddle 1": ["O 0.013 -1.316 -1.538", "Si -0.027 -1.314 0.151", "O 0.835 -2.335 1.184", "O -1.365 -2.448 0.144", "O -0.976 -0.083 0.897", "O -0.936 2.347 0.126", "O 1.382 -0.211 0.146", "O 1.268 2.136 -0.839", "H 0.714 -0.764 -1.911", "H 0.333 -3.128 1.418", "H -1.992 -2.307 -0.578", "H -1.874 -0.391 1.094", "H -1.004 1.384 0.493", "H -0.926 2.950 0.889", "H 1.240 2.098 -1.809", "H 1.816 -0.139 1.008", "H 0.106 2.351 -0.375", "H 1.395 1.168 -0.502"], "intermediate 1": ["O 0.061 -1.383 -1.542", "Si -0.024 -1.316 0.143", "O 0.797 -2.297 1.244", "O -1.369 -2.440 0.141", "O -1.014 -0.063 0.823", "O -0.897 2.334 0.249", "O 1.360 -0.205 0.143", "O 1.297 2.173 -0.942", "H 0.771 -0.840 -1.914", "H 0.286 -3.082 1.489", "H -1.958 -2.342 -0.620", "H -1.926 -0.353 0.982", "H -0.966 1.298 0.540", "H -0.804 2.876 1.052", "H 1.209 2.113 -1.906", "H 1.763 -0.090 1.014", "H 0.006 2.392 -0.289", "H 1.406 1.225 -0.608"], "saddle 2": ["O -0.581 -0.441 -2.673", "Si 0.391 -0.200 -1.233", "O 1.680 -1.010 -1.964", "O 0.087 1.461 -1.277", "O 1.434 0.065 0.197", "O 0.527 0.963 2.402", "O -0.676 -1.148 -0.265", "O -1.416 -0.436 2.070", "H -1.353 0.138 -2.724", "H 1.459 -1.323 -2.853", "H 0.534 1.957 -0.577", "H 1.996 -0.694 0.408", "H 0.963 0.676 1.512", "H 0.338 1.913 2.330", "H -1.182 -0.756 1.117", "H -1.399 -1.523 -0.788", "H -0.554 0.292 2.311", "H -2.247 0.065 2.010"], "the products' complex": ["O 2.467 -1.092 2.127", "Si 1.333 -0.654 1.033", "O -0.147 -0.672 1.740", "O 1.696 0.849 0.492", "O -1.956 0.101 -0.177", "O -0.765 -1.875 -1.699", "O -0.367 2.298 -0.634", "O 1.450 -1.789 -0.135", "H 2.699 -0.462 2.825", "H -0.910 -0.418 1.167", "H 0.982 1.395 0.086", "H -1.550 0.972 -0.400", "H -2.906 0.259 -0.068", "H -1.300 -1.167 -1.269", "H -0.615 -1.564 -2.605", "H -0.576 3.123 -0.167", "H 0.681 -1.867 -0.759", "H -0.216 2.562 -1.557"]}, "run_times": ["search by a learned potential (OrbMol-v2) plus a model of solvation, 2 runs (9 to 18 atoms): 269 to 899 s each on 16 vCPUs (AMD EPYC).", "convergence of saddles, with the descents to their ends, by B3LYP-D4 in C-PCM water, in PySCF, 10 runs (18 atoms): 272 to 730 s each on 4 vCPUs (AMD EPYC, Intel Xeon).", "relaxation of the lowest candidates by B3LYP-D4 in C-PCM water, in PySCF, 7 runs (3 to 18 atoms): 17 to 336 s each on 4 vCPUs (AMD EPYC, Intel Xeon).", "vibrations by B3LYP-D4 in C-PCM water, in PySCF, 5 runs (18 atoms): 155 to 210 s each on 16 vCPUs (AMD EPYC).", "def2-TZVPD single points in PySCF, in four functionals in SMD water, and in ωB97M-V also in C-PCM and a vacuum, 13 runs (3 to 18 atoms): 18 to 437 s each on 4 vCPUs (AMD EPYC, Intel Xeon).", "search by a learned potential (OrbMol-v2) plus a model of solvation, 2 runs (3 to 9 atoms): 10 to 208 s each on 4 vCPUs (AMD EPYC).", "vibrations by B3LYP-D4 in C-PCM water, in PySCF, 3 runs (3 to 9 atoms): 7 to 62 s each on 4 vCPUs (AMD EPYC, Intel Xeon)."]}